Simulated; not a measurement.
{"formula": "Ta2Nb3Mo4", "space_group": "P-3m1", "property": "plasma frequency and Fermi velocity", "method": {"name": "r²SCAN", "program": "The DFT code and BoltzTraP2 26.3.1", "known_error": "In our tests on 28 metals, its plasma frequencies missed the measured ones by 13% in the median and were mostly too high, most of all in the magnets Fe and FeSn, at 1.7 and 2.6 times the measured."}, "notes": ["The sums over the Fermi surface are at 300 K, without spin–orbit coupling. The plasma frequency is Drude's, unscreened. All electrons are taken to have one mean free path λ, which isn't calculated. Correlations that make electrons heavier are left out."], "caution": "Some of these results are doubtful; see the notes after them.", "structure": {"cell": {"a": 4.551, "c": 8.426}, "sites": [["Ta", "2d", "1/3", "2/3", 0.2179], ["Nb", "1a", 0, 0, 0], ["Nb", "2d", "1/3", "2/3", 0.5655], ["Mo", "2c", 0, 0, 0.337], ["Mo", "2d", "1/3", "2/3", 0.889]], "relaxed_in": "r²SCAN", "starting_structure": "a guess, made by putting other elements into another crystal's structure, and relaxing or resizing it with learned potentials"}, "values": {"plasma_frequency_eV": 6.31, "rms_fermi_velocity_1e5_m_per_s": 6.26, "resistivity_times_mean_free_path_1e-16_ohm_m2": 8.36, "lowest_plasma_frequency_eV": 5.97, "highest_plasma_frequency_eV": 6.47, "resistivity_times_mean_free_path_along_best_axis_1e-16_ohm_m2": 7.94, "resistivity_times_mean_free_path_along_worst_axis_1e-16_ohm_m2": 9.35}, "ground_state": {"method": "r²SCAN", "program": "dft", "energy_above_hull_meV_per_atom": 0, "magnetic_order": "none"}, "notes_on_the_results": {"notes": ["The plasma frequency is 6.47 eV in the ab plane and 5.97 along c, with a root mean square of 6.31. On their own k-mesh, these sums have 0.65 states per eV and atom at the Fermi level.", "The resistivity times λ is 7.94 × 10⁻¹⁶ Ω m² in the ab plane and 9.35 along c, with a harmonic mean of 8.36.", "A check of the slopes at some points suggests that the interpolation makes the plasma frequency about 3% too low."]}, "run_times": {"this_property": ["r²SCAN single point with band energies (9 atoms, 375 k-points, bands at 69 k-points): 16 s on 4 vCPUs (AMD EPYC).", "r²SCAN single point with band energies, 17 runs (9 atoms, 375 k-points): from 10 s (bands at 192 k-points) to 26 s (bands at 1,478 k-points) on 16 vCPUs (AMD EPYC), summing to 5.3 min.", "BoltzTraP2, band interpolation and Boltzmann transport, 4 runs (9 atoms, 7 bands): from 5 s (69 irreducible k-points) to 18 s (1,106 irreducible k-points) on 4 vCPUs (AMD EPYC), summing to 39 s.", "BoltzTraP2, band interpolation and Boltzmann transport, 2 runs (9 atoms, 7 bands): 53 s (3,178 irreducible k-points) and 5.6 min (8,865 irreducible k-points) on 32 vCPUs.", "Together these used 4.9 vCPU-hours."]}}